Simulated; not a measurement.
{"property": "segregation of a dopant, solute or vacancy to a planar fault", "host": "InP", "host_structure": "zinc-blende", "fault": "antiphase boundary on (1 1 0)", "guest": "Sc on a site of In, neutral", "series": ["Guests on sites of In at the antiphase boundary on (1 1 0) in zinc-blende InP"], "definition": "A segregation energy is that of the cell with the guest at a site, less that with it at the reference, 7.3 Å from the fault's middle. A negative one means that the fault binds the guest. The two elements change places across the boundary, so that as built like atoms bond, as many of each. As the clean fault relaxed, its two sides moved 0.7 Å sideways from the ideal structure's. The record is for this charge alone, which needn't be the stable one.", "method": "r²SCAN, with plane waves and PAW, in a fixed periodic cell of 192 sites, in which the faults lie 17 Å apart and the guest 11.8 Å from its images. The learned potential PET-MAD, which knows no charge, relaxed 16 starts, with the guest or its neighbours pushed off each site. r²SCAN relaxed every atom, from each ideal site, shaken and without symmetry. The plane waves faded out smoothly about a cutoff of 360 eV, with Gaussian smearing of 0.01 eV, and energies are taken to zero width. The k-mesh was 2×2×1, shifted off Γ. The DFT code's search for lower electronic states ran on each final structure, and included magnetic ones. HSE06 and PBEsol repeated the main sites as single points on r²SCAN's structures, at 300 and 300 eV. The structures were scaled by 0.995 for PBEsol, which brings the pure host to that functional's own volume. There is no spin–orbit coupling, and no vibration or temperature. Neighbours are listed out to 3.12 Å, or to 1.22 times the nearest one's distance if that is more.", "known_errors": "No segregation energy has been checked against a measurement. Wider or longer cells moved ten guests' energies by 0.003 eV (3%) on average, and at most by 0.019. A search with about three times the starts, and harder shakes, changed one of 32 cases drawn at random by over 0.01 eV: an interstitial H, by 0.08. None of those guests had a lone pair.", "segregation_energy_on_the_site_nearest_the_fault's_middle_eV": {"r2SCAN": 0.763, "HSE06": 0.768, "PBEsol": 0.712}, "agreement": "The methods agree on the sign. They span 0.056, or 7% of their mean size.", "lowest_site_near_the_fault": {"height_ang": -3.08, "segregation_energy_eV": {"r2SCAN": -0.061, "HSE06": -0.056, "PBEsol": -0.066}}, "sites": [{"height_ang": -1.02, "segregation_energy_eV": {"r2SCAN": 0.763, "HSE06": 0.768, "PBEsol": 0.712}, "r2SCAN": {"without_the_guest": {"neighbours_ang": "1 P at 2.552, 2 P at 2.594, 1 In at 2.752", "bader_charge_e": 0.67}, "neighbours_ang": "1 P at 2.517, 2 P at 2.568, 1 In at 2.897", "move_off_the_site_ang": 0.32, "bader_charge_e": 1.64, "gap_on_a_mesh_that_misses_the_band_edges_eV": 1.43}}, {"height_ang": -3.08, "segregation_energy_eV": {"r2SCAN": -0.061, "HSE06": -0.056, "PBEsol": -0.066}, "r2SCAN": {"without_the_guest": {"neighbours_ang": "2 P at 2.554, 1 P at 2.573, 1 P at 2.616", "bader_charge_e": 0.97}, "neighbours_ang": "2 P at 2.549, 1 P at 2.568, 1 P at 2.617", "move_off_the_site_ang": 0.03, "bader_charge_e": 1.73, "gap_on_a_mesh_that_misses_the_band_edges_eV": 1.43}}, {"height_ang": -5.27, "segregation_energy_eV": {"r2SCAN": -0.001}, "r2SCAN": {"without_the_guest": {"neighbours_ang": "1 P at 2.545, 1 P at 2.551, 2 P at 2.558", "bader_charge_e": 0.97}, "neighbours_ang": "1 P at 2.538, 3 P at 2.557", "move_off_the_site_ang": 0.03, "bader_charge_e": 1.73, "gap_on_a_mesh_that_misses_the_band_edges_eV": 1.55}}, {"height_ang": -7.27, "role": "the reference", "stands_at_eV": 0.0, "r2SCAN": {"without_the_guest": {"neighbours_ang": "3 P at 2.559, 1 P at 2.564", "bader_charge_e": 0.97}, "neighbours_ang": "3 P at 2.556, 1 P at 2.568", "move_off_the_site_ang": 0.0, "bader_charge_e": 1.74, "gap_on_a_mesh_that_misses_the_band_edges_eV": 1.55}}], "relaxation_volume_at_the_reference_from_the_cell's_pressure_r2SCAN_ang3": 0.9, "clean_fault_r2SCAN": {"energy_mJ_per_m2": 469, "expansion_along_the_normal_ang": 0.007, "volume_for_each_site_ang3": 25.77}, "perfect_crystal_r2SCAN": {"space_group": "F-43m (216)", "unstrained_cell_to_which_the_indices_refer": {"a_ang": 5.907, "b_ang": 5.907, "c_ang": 5.907, "alpha": 90.0, "beta": 90.0, "gamma": 90.0}, "bulk_modulus_at_fixed_shape_and_sites_GPa": 68, "unstrained_gap_eV": 1.03}, "structures_r2SCAN": {"about": "The atoms are those nearest the guest, in Å from it, with z along the fault's normal.", "cell_ang": [[0.0, 11.814, 0.0], [-12.53, 0.0, 0.0], [0.0, 0.0, 33.429]], "at_a_height_of_-1.02_ang": ["Sc 0.000 0.000 0.000", "P 0.000 -1.596 -1.947", "P 2.170 1.350 0.249", "P -2.170 1.350 0.249", "In 0.000 -2.021 2.076", "P 2.096 2.291 2.252", "P -2.096 2.291 2.252", "In 0.000 -0.099 -4.028", "In 2.114 2.903 -1.860", "In -2.114 2.903 -1.860", "In -2.105 -3.050 -1.827", "In 2.106 -3.050 -1.827", "In 4.205 -0.256 0.237", "In -4.205 -0.256 0.237", "In 0.000 3.825 2.262", "P 0.000 -0.796 4.372", "P 2.089 1.381 -3.937", "P -2.089 1.381 -3.937"], "at_the_reference": ["Sc 0.000 0.000 0.000", "P -2.083 1.479 -0.085", "P 0.001 -1.476 -2.087", "P 2.083 1.478 -0.084", "P 0.001 -1.466 2.108", "In -2.084 -2.947 2.006", "In 2.086 -2.947 2.006", "In -2.093 2.962 1.995", "In 2.093 2.961 1.995", "In 0.001 0.003 -4.170", "In -4.177 0.009 -0.003", "In 4.178 0.009 -0.003", "In 0.000 0.021 4.204", "In -2.087 -2.954 -2.177", "In 2.089 -2.954 -2.177", "In -2.096 2.966 -2.169", "In 2.097 2.966 -2.169"]}, "run_times": ["r²SCAN relaxation of the perfect crystal, in the DFT code (2 atoms): 7 s on 8 vCPUs (AMD EPYC).", "a search of a boundary's structures on the learned potential PET-MAD (32 atoms): 33 s on 16 vCPUs (Intel Xeon).", "r²SCAN relaxation of a fault, with single points of it and of the perfect crystal, in the DFT code (32 atoms): 157 s on 16 vCPUs (AMD EPYC).", "a search of a guest's sites and forms on the learned potential PET-MAD (192 atoms): 73 s on 16 vCPUs (AMD EPYC).", "r²SCAN runs of the wide cell without a guest, in the DFT code, 2 runs (192 atoms): 29 to 101 s each on 16 vCPUs (AMD EPYC, Intel Xeon).", "r²SCAN relaxation and single point of a guest at one site, in the DFT code, 4 runs (192 atoms): 384 to 721 s each on 16 vCPUs (AMD EPYC, Intel Xeon).", "HSE06 single points on r²SCAN's structures, in the DFT code (192 atoms): 2,499 s on 32 vCPUs (AMD EPYC 9755).", "PBEsol search for the perfect crystal's volume, in the DFT code (2 atoms): 4 s on 8 vCPUs (AMD EPYC).", "PBEsol single points on r²SCAN's structures, in the DFT code, 3 runs (192 atoms): 140 to 264 s each on 16 vCPUs (AMD EPYC, Intel Xeon, Intel Xeon Platinum 8488C)."]}